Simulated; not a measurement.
{"reaction": "SiF4 + CH3OH → SiF3OCH3 + HF", "what": "Protolysis in the gas: the CH3O of CH3OH takes the place of F on Si, and that leaves with its H.", "about": "One reaction of two uncharged molecules in the gas. The first is a precursor for atomic layer or chemical vapour deposition, a fragment of one or the product of its earlier exchanges, and the other a co-reactant, etchant, by-product or radical that it may meet. Such reactions run where doses overlap, and are only analogues of those on a surface. The reaction was listed by rule, so the same pair may react faster in another way, and its molecules may never have been made. Each is taken as a monomer, though some, such as BH3 and many of Al's, dimerise. Formulas show which atoms are joined, and no multiple bonds.", "method": {"program": "PySCF 2.15.1, in Gaussian basis sets with density fitting. Elements beyond Kr have scalar-relativistic core potentials, and lighter ones no relativity.", "search": "The learned potential OrbMol-v2 searched each molecule's shapes, conformers and spins. It sought the path from random guesses with the bonds half made, and by drawing the free molecules together, and followed each saddle down on both sides. Isomers of one complex are taken to interconvert freely.", "structures": "The lowest few forms of each molecule and the lowest path's saddles were relaxed in ωB97X-D3(BJ), in def2-TZVP with def2-SVP on C and H. So were that path's intermediates, and the reactants' complex and the deepest one where the potential binds them by over 34 kJ/mol, in one whole spin. That functional also gave the harmonic vibrations (by finite differences), the dipoles, the Mayer bond orders and the Hirshfeld charges, whose free atoms are spherical, spin-restricted Hartree–Fock ones.", "energies": "Single points on those structures in def2-TZVPD, with no counterpoise correction. ωB97M-V is the main method, and each molecule has the spin that is lowest in it. Open shells are unrestricted, and so is a singlet saddle, pair's complex or molecule with a partly filled d shell, where ωB97X-D3(BJ) finds that lower. Those states were tested for stability only in that functional, from which the others start. The d⁰ molecules of Cr, Ru and Os were tested too, unless a doubt says otherwise, but are taken as open shells only where all four functionals prefer that by 8 kJ/mol or more, since exact exchange favours it. Other singlet molecules are restricted and untested. r²SCAN has no exact exchange, and usually puts barriers too low. Spin–orbit coupling is left out, but for the levels of free O, OH and halogen atoms, which are from separate first-order PBE0 runs in our DFT code.", "CCSD(T)": "On restricted Hartree–Fock orbitals with a frozen core, in def2-TZVPP, plus MP2's change on going to def2-QZVPP. It isn't extrapolated to a complete basis. Transition metals' outer s and p shells, and the d shells of Ga to Br and In to I, are correlated in these valence bases with no counterpoise correction, which overbinds their saddles and complexes (by up to 26 kJ/mol, or 39%, in a few tests in MP2).", "thermal_terms": "Ideal gases at 1 bar, of rigid rotors with unscaled harmonic vibrations, each in one conformer. The entropy of modes under about 100 cm⁻¹ is damped by Grimme's formula. All the methods share these terms.", "rates": "Transition-state theory from the free reactants over each saddle, with Eckart's tunnelling. That is in series with their meeting, as hard spheres 5 Å across, and with the products' parting, by detailed balance with such a meeting (or for a single product, with its falling apart at kT/h). They're forward rates, in the limit of high pressure, with any complex in a steady state. An error of 10 kJ/mol changes one eightfold at 300 °C. The shared entropies' error can be tenfold too, and isn't in the spread."}, "known_errors": ["Against measurements on small molecules, ωB97M-V missed three of our five marks. Its reaction enthalpies are off by 7 kJ/mol on average (8%) in 27 cases with no transition metal, which passed, and by 20 (24%) in 14 with one, which missed. Its 16 rates of abstraction are off threefold on average, which passed. Its 12 other rates are off twentyfold, and their changes between like cases by 106%, which missed. The worst are its only two of transition metals: Ti(NMe2)4 with NH3 is ten million times too slow, for no known reason, and Fe(CO)4 with H2, which changes spin, 20,000 times too fast. Its 20 activation energies are off by 7 kJ/mol (42%), which missed. In that order CCSD(T), which lacks that Ti case, is off by 6%, 16%, elevenfold, eightfold and 21%. Four more cases have no calculated rate. Nearly all the rates are of silanes and germanes, and none is of Mo, W, Ru, Rh or Ir, nor of an exchange between centres, a silylation, an addition to an oxo or a transfer of O.", "In 47 random cases with a rate, most of them small, a separate search from other random starts gave one over ten times higher in 1 (2%), by 300,000 times, and over ten times lower in 2.", "DFT refines only the potential's lowest saddle for a stage, unless that fails. "], "molecules": {"SiF4": {"spin": "singlet", "reacting_bonds": ["Si–F 1.57 Å, order 1.20"], "charges_e": ["Si +0.69"], "dipole_D": 0.0, "symmetry_number": 12}, "CH3OH": {"spin": "singlet", "reacting_bonds": ["H–O 0.96 Å, order 0.98"], "dipole_D": 1.78, "symmetry_number": 1}, "SiF3OCH3": {"spin": "singlet", "reacting_bonds": ["Si–O 1.60 Å, order 1.29"], "charges_e": ["Si +0.64"], "dipole_D": 2.51, "symmetry_number": 1}, "HF": {"spin": "singlet", "reacting_bonds": ["H–F 0.93 Å, order 0.97"], "dipole_D": 1.9, "symmetry_number": 1}}, "reaction_enthalpy_at_298_K_kJ_mol": {"ωB97M-V": 25.6, "PW6B95-D3(BJ)": 26.5, "PBE0-D3(BJ)": 25.4, "r²SCAN-D4": 29.3, "CCSD(T)": 27.5, "range": "3.9 kJ/mol, 15% of their mean size", "signs": "agree"}, "of_which_zero_point_kJ_mol": -5.6, "reaction_entropy_at_298_K_J_mol_K": 2.7, "ωB97M-V_reaction_free_energy_at_1_bar_kJ_mol": {"100 °C": 25.1, "200 °C": 25.4, "300 °C": 25.6, "400 °C": 25.8}, "paths": [{"whole_spin": "singlet", "tries": 192, "path": "The lowest found. A lower one may exist.", "stages": [{"saddle_between": "the reactants' complex and the products' complex, by descents in DFT", "imaginary_mode_cm-1": "791i", "enthalpy_over_the_free_reactants_at_298_K_kJ_mol": {"ωB97M-V": 73.2, "PW6B95-D3(BJ)": 74.5, "PBE0-D3(BJ)": 71.5, "r²SCAN-D4": 65.8, "CCSD(T)": 86.6, "range": "20.8 kJ/mol, 28% of their mean size", "signs": "agree"}, "of_which_zero_point_kJ_mol": -3.0, "entropy_at_298_K_J_mol_K": -147.2, "parting": ["Si–F 1.92 Å, order 0.61", "H–O 1.18 Å, order 0.48"], "forming": ["Si–O 1.73 Å, order 0.88", "H–F 1.18 Å, order 0.45"], "charge_on_the_first_reactants_atoms_e": -0.22, "structure_Å": "F 0.00 0.00 0.00; Si 0.03 -1.61 0.09; F -1.36 -1.85 0.81; F 0.08 -3.49 -0.29; F 1.35 -1.80 0.94; C -0.47 -1.04 -2.67; H -0.22 0.01 -2.47; H -0.04 -1.36 -3.62; H -1.57 -1.17 -2.67; O 0.11 -1.83 -1.63; H 0.04 -2.98 -1.36"}]}], "rates": {"°C": [100, 200, 300, 400], "log10_rate_constant_cm3_per_molecule_and_s": {"ωB97M-V": [-24.2, -22.0, -20.5, -19.4], "PW6B95-D3(BJ)": [-24.4, -22.1, -20.6, -19.5], "PBE0-D3(BJ)": [-24.0, -21.8, -20.4, -19.3], "r²SCAN-D4": [-23.2, -21.2, -19.8, -18.9], "CCSD(T)": [-26.1, -23.5, -21.7, -20.5], "range": [2.9, 2.3, 1.9, 1.6]}, "ωB97M-V_log10_chance_per_collision": [-14.9, -12.7, -11.3, -10.2], "ωB97M-V_limited_at_300_°C_by": "a saddle", "ωB97M-V_tunnelling_factor_at_the_highest_saddle": [1.5, 1.3, 1.2, 1.1]}, "run_times": ["search over shapes, conformers and spins, with the learned potential OrbMol-v2, 4 runs (2 to 9 atoms): 12 to 18 s each on 4 vCPUs (AMD EPYC).", "ωB97X-D3(BJ) relaxations and vibrations, and single points in four functionals, in PySCF, 2 runs (5 to 9 atoms): 58 to 213 s each on 8 vCPUs (AMD EPYC, Intel Xeon).", "ωB97X-D3(BJ) relaxations and vibrations, and single points in four functionals, in PySCF, 2 runs (2 to 6 atoms): 10 to 31 s each on 4 vCPUs (AMD EPYC).", "search for a reaction's path, with the learned potential OrbMol-v2, 2 runs (11 atoms): 187 to 356 s each on 16 vCPUs (AMD EPYC).", "ωB97X-D3(BJ) saddle search and vibrations, and single points in four functionals, in PySCF (11 atoms): 929 s on 8 vCPUs (Intel Xeon).", "CCSD(T) in a triple-zeta basis, and MP2 in that and a quadruple-zeta one, in PySCF (11 atoms): 941 s on 16 vCPUs (Intel Xeon).", "CCSD(T) in a triple-zeta basis, and MP2 in that and a quadruple-zeta one, in PySCF, 2 runs (5 to 9 atoms): 86 to 553 s each on 8 vCPUs (AMD EPYC).", "CCSD(T) in a triple-zeta basis, and MP2 in that and a quadruple-zeta one, in PySCF, 2 runs (2 to 6 atoms): 4 to 21 s each on 4 vCPUs (AMD EPYC)."]}